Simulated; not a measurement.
{"series": "The size of Ag on a site of Ge in crystals with a gap, at the charge -1", "what_changes": "the host", "about": "These values are gathered from the members' own records, and the series may have further members that aren't given here. A pair of members is compared in the methods that have both. The methods disagree on it if two put it in opposite orders, each by more than any stated margin, and it's otherwise too close to tell if one is within that margin. Signs are counted likewise. A percentage is null where the mean size is within the margin. Agreement between methods doesn't show that they're right.", "quantities": [{"quantity": "the relaxation volume with the Fermi level tied to the valence band's edge, in Å³", "methods_and_checks": ["Plane-wave PAW DFT, from supercells' stresses, with each method on its own lattice. Against measurements, and as a share of their mean size, HSE06 missed the volumes of 12 dopants in Si, Ge, GaAs and diamond by 20% on average, the pressure shifts of 16 levels in Si, Ge, GaAs and InP by 19%, and the traceless dipoles of 6 defects in Si and diamond by 26%, with every clear sign right. Most of those levels' shifts are largely the band's own. No other host was checked, and so no oxide or nitride."], "members": [{"member": "germanium", "note": "This volume may depend on the supercell."}, {"member": "rutile GeO2", "HSE06": 9.8, "DD-r²SCAN": 9.6, "r²SCAN": 10.2}]}]}